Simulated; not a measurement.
{"material": "P6₃/mcm Ti₅Si₃(10-10) on Fd-3m Ca₂Nb₂O₇(110)", "family": "metals on semiconductors and insulators", "design": {"substrate": "Ca2Nb2O7", "film": "Ti5Si3", "fit": 1}, "method": "One abrupt interface between two stoichiometric slabs in vacuum, at 0 K, with the film strained to the substrate. Indices are on the axes of each space group's standard setting. Each crystal was relaxed beforehand in r²SCAN+rVV10 in VASP. The learned potential PET-MAD ranked its faces and endings, and with D3 chose the arrangement, and but for magnetic metals and some other magnets set the film's thinning and inner displacements and each slab's far face, which DFT holds as they are. r²SCAN+rVV10 in our DFT code (PAW, 480 eV, dipole correction) relaxed up to 6 Å on each side of the interface, and the same atoms of each slab alone, for up to three pairs of endings. The values are those of the pair with the highest work of separation less the cost of its two cuts, which is the potential's less what the bare slabs gain in DFT. Band edges are those of the unstrained bulk crystals in HSE06, plus any spin–orbit shift from r²SCAN in VASP, lined up by the atoms' potentials in each slab's middle, and followed to the interface along any field there.", "check_against_measurements": {"summary": "The barriers were compared with published measurements on 249 pairs, whatever face was measured and with a pair's two barriers related by its measured gap, and were 0.45 eV off for electrons and 0.53 for holes (root mean square), with the largest misses on wide gaps. Their differences between two substrates under one metal beat predicting none, though for electrons only narrowly without the gaps of over 5 eV, but those between two metals on one substrate didn't: they were 0.44 eV off against 0.38, though 70% of those measured at 0.2 eV or more had the right sign. The works were compared with those of 62 pairs, mostly from liquid drops on ceramics or glass and then raised by 28% (the median by which the solid metals' calculated surface energies exceed their liquids' measured surface tensions), and were 0.76 J/m² too high on average, most of all on nitrides, SiC and diamond, and their differences were worse than predicting none (1.04 against 0.54 J/m²). The dipole is unchecked. Where two metals' barriers were calculated to differ by 0.65 eV or more, the measured difference was typically a third of that, so a ranking of metals is the calculation's, and may not hold in real contacts. The 25 electron barriers that were calculated at 0.6 eV or less, with 1.5 eV or more for holes, were 0.5 eV too low on average. About a fifth of the library was added after this comparison: most of its magnets, ordered alloys and semimetals, every crystal of over 24 atoms, and those with Pr, Nd or a noble gas. Eleven electron barriers with those metals, seven of them Cr's, were then 0.77 eV off, or 0.43 without Cr on BN, which was 2.2 eV too low. Three more were stopped unfinished.", "properties": {"electron barrier": {"bar": "missed, with an error in a change of substrate of 0.63 eV, against a bar of 0.40 and 1.31 for predicting no change", "least_change_taken_as_resolved": "0.65 eV"}, "hole barrier": {"bar": "missed, with an error in a change of substrate of 0.80 eV, against a bar of 0.40 and 1.71 for predicting no change", "least_change_taken_as_resolved": "0.8 eV"}}, "failed": {"a barrier's change between two metals on one substrate": "an error of 0.44 eV, against a bar of 0.40 and 0.38 for predicting no change", "work of separation": "an error in a change of 1.04 J/m², against a bar of 0.45 and 0.54 for predicting no change"}}, "known_limit": "Against measurements of liquid metals on crystals with a gap, this method's works of separation did worse than predicting no change. They are those of ideal, clean faces, and can be many times the measured ones, above all on diamond, SiC and nitrides. Our DFT code often warns that a k-mesh, which is shifted off Γ, lacks the crystal's symmetry. For 107 bulk crystals with that warning, the HSE06 gaps were within 0.1 eV of VASP's. Its effect on the slabs is untested.", "warnings": ["Nothing tests how far the two crystals would react in time, or whether this interface could be grown. Other faces, endings or oxygen contents can give very different values."], "caution": "Some of these results are doubtful; see the notes after them.", "substrate": {"formula": "Ca2Nb2O7", "space_group": "Fd-3m", "lattice_lengths_A": [10.415, 10.415, 10.415], "face": "(110)", "cells_in_the_ending": 1, "outer_planes_before_relaxing": "O₂, CaNb at 0.4 Å, O₂ at 0.8 Å, Ca₂Nb₂O₆ at 2.3 Å (the cut goes through a plane of O₄, and leaves it partly filled, with O₂)", "on_the_relaxed_bare_face": "each element's outermost atom lies at a depth of 0.0 Å for O, 0.5 Å for Nb and 0.5 Å for Ca", "hse06_gap_eV": 2.93, "r2scan_rvv10_gap_without_spin_orbit_coupling_eV": 2.0, "spin_orbit_coupling_included": true, "bare_ionisation_energy_eV": 6.07, "bare_electron_affinity_eV": 3.14}, "film": {"formula": "Ti5Si3", "space_group": "P6_3/mcm", "lattice_lengths_A": [7.44, 7.44, 5.104], "face": "(10-10)", "cells_in_the_ending": 1, "outer_planes_before_relaxing": "Ti₂, Ti₂ at 0.5 Å, Si₂ at 0.9 Å, Si₂ at 2.3 Å", "on_the_relaxed_bare_face": "each element's outermost atom lies at a depth of 0.0 Å for Ti and 0.4 Å for Si", "note": "The lattice lengths are the unstrained crystal's, and the bare levels the strained film's.", "bare_work_function_eV": 3.62}, "fit": "2 cells of Ti₅Si₃(10-10) on 1 of Ca₂Nb₂O₇(110), with [1-210] along [1-10], in 76.7 Å² and 174 atoms; the film is strained by +2.0% and −1.0% in the plane and +0.1% along its normal", "values": {"electron_barrier_eV": 0.31, "hole_barrier_eV": 2.62, "work_of_separation_J_per_m2": 1.85, "shortest_distance_across_A": 1.99, "interface_dipole_eV": 0.17}, "standard_errors": {}, "definitions": {"electron_barrier_eV": "The substrate's conduction edge less the Fermi level.", "hole_barrier_eV": "The Fermi level less the substrate's valence edge.", "work_of_separation_J_per_m2": "The energy to part the interface into two relaxed slabs, with the film still strained.", "shortest_distance_across_A": "The shortest distance between an atom of the substrate and one of the film.", "interface_dipole_eV": "How far joining raises the film's levels against the substrate's, from where a common vacuum level puts them."}, "search": ["the learned potential PET-MAD, with D3's dispersion, relaxed 30 placings of 3 pairs of endings, and has a work of separation of 1.94 J/m² for this one", "Ca₂Nb₂O₇ ends, before relaxing and in one cell of its face, in O₂, CaNb at 0.4 Å, O₂ at 0.8 Å, Ca₂Nb₂O₆ at 2.3 Å (the cut goes through a plane of O₄, and leaves it partly filled, with O₂)", "Ti₅Si₃ ends, before relaxing and in one cell of its face, in Ti₂, Ti₂ at 0.5 Å, Si₂ at 0.9 Å, Si₂ at 2.3 Å"], "other_endings": ["in the same DFT with Ti₅Si₃ ending in Ti₂Si₂, Ti₂ at 1.6 Å, Ti₂ at 2.1 Å, Si₂ at 2.5 Å, which ranks 0.74 J/m² behind: electron barrier 0.88 eV, hole barrier 2.04 eV, dipole −0.03 eV and work of separation 1.13 J/m², with a bare work function of 3.99 eV for Ti₅Si₃ and Ti–O nearest across (its joined cell's furthest atom, of O, moved 0.98 Å)", "in the same DFT with Ti₅Si₃ ending in Si₂, Ti₂ at 0.4 Å, Ti₂ at 0.9 Å, Ti₂Si₂ at 2.5 Å, which ranks 0.81 J/m² behind: electron barrier 0.54 eV, hole barrier 2.38 eV, dipole +0.97 eV and work of separation 1.07 J/m², with a bare work function of 4.66 eV for Ti₅Si₃ and Ti–O nearest across (its joined cell's furthest atom, of Ti, moved 1.06 Å)"], "bonding": "shortest distance across 1.99 Å (Ti–O, the film's atom first); contacts within 1.17 times their covalent radii and 0.7 Å of both atoms' shortest: Ti–O 9.1 per nm² at 1.99–2.14 Å, Si–Nb 1.3 per nm² at 2.53 Å, Ti–Ca 1.3 per nm² at 2.70 Å", "structure": {"cell_A": [[7.365, 0.0, 0.0], [0.0, 10.415, 0.0], [0.0, 0.0, 44.8]], "symbols": "O O Ca Nb O O Ca Ca Nb Nb O O O O O O O O O O Ca Ca Nb Nb O O O O Ca Ca Nb Nb O O O O O O O O O O Ca Ca Nb Nb O O O O Ca Ca Nb Nb O O O O O O O O O O Ca Ca Nb Nb O O O O Ca Ca Nb Nb O O O O O O O O O O Ca Ca Nb Nb O O O O Ca Ca Nb Nb O O O O O O O O Ca Nb O O Ti Ti Si Si Ti Ti Ti Ti Si Si Si Si Ti Ti Ti Ti Ti Ti Si Si Ti Ti Ti Ti Si Si Si Si Ti Ti Ti Ti Ti Ti Si Si Ti Ti Ti Ti Si Si Si Si Ti Ti Ti Ti Ti Ti Si Si Ti Ti Ti Ti Si Si Si Si Ti Ti Ti Ti", "substrate_atoms": 110, "positions_from_the_learned_potential_A": [[5.86, 2.87, 6.69], [1.49, 2.87, 6.68], [3.67, 4.01, 7.23], [7.36, 3.79, 7.18], [1.39, 5.42, 7.45], [5.99, 5.42, 7.45], [1.87, 1.32, 8.89], [5.48, 1.32, 8.89], [1.74, 6.42, 9.0], [5.61, 6.42, 9.0], [3.68, 2.78, 8.96], [7.36, 0.31, 9.16], [0.0, 7.29, 8.91], [3.68, 6.15, 8.64], [0.0, 3.28, 8.99], [3.68, 10.12, 8.95], [1.47, 5.23, 10.4], [2.25, 7.93, 10.16], [5.12, 7.93, 10.16], [5.89, 5.23, 10.4], [0.0, 9.17, 10.7], [3.68, 3.81, 10.92], [7.36, 3.81, 10.88], [3.68, 9.24, 10.54], [5.9, 2.68, 11.19], [5.1, 0.07, 11.22], [2.26, 0.07, 11.22], [1.46, 2.67, 11.19], [5.52, 6.51, 12.62], [1.84, 6.51, 12.62], [5.52, 1.3, 12.62], [1.84, 1.3, 12.62], [0.0, 7.81, 12.62], [3.68, 5.21, 12.62], [3.68, 2.01, 12.62], [0.0, 0.6, 12.62], [3.68, 8.41, 12.62], [0.0, 4.61, 12.62], [5.1, 0.0, 14.04], [5.94, 2.6, 14.04], [1.42, 2.6, 14.04], [2.26, 0.0, 14.04], [3.68, 3.91, 14.46], [0.0, 9.11, 14.46], [3.68, 9.11, 14.46], [0.0, 3.91, 14.46], [2.26, 7.81, 14.89], [1.42, 5.21, 14.89], [5.94, 5.21, 14.89], [5.1, 7.81, 14.89], [1.84, 1.3, 16.3], [5.52, 1.3, 16.3], [1.84, 6.51, 16.3], [5.52, 6.51, 16.3], [3.68, 2.6, 16.3], [0.0, 0.0, 16.3], [0.0, 7.22, 16.3], [3.68, 5.8, 16.3], [0.0, 3.2, 16.3], [3.68, 9.82, 16.3], [1.42, 5.21, 17.72], [2.26, 7.81, 17.72], [5.1, 7.81, 17.72], [5.94, 5.21, 17.72], [0.0, 9.11, 18.15], [3.68, 3.91, 18.15], [0.0, 3.91, 18.15], [3.68, 9.11, 18.15], [5.94, 2.6, 18.57], [5.1, 0.0, 18.57], [2.26, 0.0, 18.57], [1.42, 2.6, 18.57], [5.51, 6.6, 19.85], [1.86, 6.62, 19.85], [5.47, 1.28, 19.91], [1.8, 1.26, 19.91], [0.0, 7.87, 20.03], [3.68, 5.29, 19.92], [3.67, 2.04, 19.93], [7.35, 0.62, 20.0], [3.69, 8.51, 20.02], [0.02, 4.67, 20.02], [5.12, 0.09, 21.46], [5.93, 2.65, 21.34], [1.45, 2.64, 21.42], [2.28, 0.09, 21.41], [3.69, 3.79, 21.5], [0.03, 9.23, 21.87], [3.69, 9.33, 22.06], [7.35, 3.78, 21.77], [2.21, 7.93, 22.38], [1.55, 5.2, 22.28], [5.85, 5.3, 22.19], [5.17, 8.0, 22.46], [1.94, 1.37, 23.55], [5.63, 1.28, 23.63], [1.79, 6.5, 23.52], [5.63, 6.52, 23.52], [3.84, 2.64, 23.37], [0.12, 0.23, 23.52], [0.03, 7.25, 23.9], [3.68, 6.23, 23.88], [7.22, 3.44, 23.64], [3.62, 10.01, 23.77], [1.5, 5.51, 25.36], [5.77, 5.41, 25.21], [3.8, 4.1, 24.8], [7.33, 3.96, 25.62], [6.29, 2.03, 26.04], [1.76, 2.91, 25.65], [3.7, 6.89, 38.02], [7.23, 4.29, 38.02], [6.28, 6.89, 38.12], [4.65, 4.29, 38.12], [0.85, 6.89, 36.53], [2.72, 4.29, 36.53], [5.46, 2.98, 35.98], [5.46, 5.59, 35.98], [0.35, 4.28, 35.59], [3.21, 6.89, 35.59], [6.91, 6.89, 34.21], [4.02, 4.29, 34.21], [1.78, 2.98, 33.82], [1.78, 5.59, 33.82], [6.39, 4.29, 33.31], [4.54, 6.89, 33.31], [7.28, 6.9, 31.69], [3.62, 4.31, 31.71], [2.57, 6.93, 31.7], [1.0, 4.28, 31.71], [4.53, 6.95, 30.1], [6.3, 4.29, 30.26], [1.83, 2.97, 29.57], [1.79, 5.61, 29.6], [4.01, 4.39, 29.21], [6.89, 6.8, 29.16], [3.24, 6.89, 27.73], [0.18, 4.35, 28.1], [5.44, 3.0, 27.59], [5.46, 5.57, 27.18], [2.42, 4.25, 27.12], [0.83, 6.71, 26.9], [3.7, 1.68, 38.02], [7.23, 9.5, 38.02], [6.28, 1.69, 38.12], [4.65, 9.49, 38.12], [0.85, 1.68, 36.53], [2.72, 9.49, 36.53], [5.46, 8.19, 35.98], [5.46, 0.38, 35.98], [0.35, 9.49, 35.59], [3.21, 1.68, 35.59], [6.91, 1.69, 34.21], [4.02, 9.49, 34.21], [1.78, 8.19, 33.82], [1.78, 0.38, 33.82], [6.39, 9.5, 33.31], [4.54, 1.68, 33.31], [7.3, 1.65, 31.73], [3.65, 9.51, 31.68], [2.57, 1.67, 31.7], [1.0, 9.48, 31.68], [4.54, 1.7, 30.15], [6.43, 9.48, 30.03], [1.78, 8.21, 29.5], [1.77, 0.36, 29.53], [4.04, 9.58, 29.15], [6.9, 1.71, 29.27], [3.28, 1.61, 27.81], [0.4, 9.46, 27.6], [5.48, 8.23, 27.54], [5.57, 0.47, 27.36], [2.85, 9.52, 26.89], [0.81, 1.74, 27.0]], "relaxed_positions_A": [[5.86, 2.87, 6.69], [1.49, 2.87, 6.68], [3.67, 4.01, 7.23], [7.36, 3.79, 7.18], [1.39, 5.42, 7.45], [5.99, 5.42, 7.45], [1.87, 1.32, 8.89], [5.48, 1.32, 8.89], [1.74, 6.42, 9.0], [5.61, 6.42, 9.0], [3.68, 2.78, 8.96], [7.36, 0.31, 9.16], [0.0, 7.29, 8.91], [3.68, 6.15, 8.64], [0.0, 3.28, 8.99], [3.68, 10.12, 8.95], [1.47, 5.23, 10.4], [2.25, 7.93, 10.16], [5.12, 7.93, 10.16], [5.89, 5.23, 10.4], [0.0, 9.17, 10.7], [3.68, 3.81, 10.92], [7.36, 3.81, 10.88], [3.68, 9.24, 10.54], [5.9, 2.68, 11.19], [5.1, 0.07, 11.22], [2.26, 0.07, 11.22], [1.46, 2.67, 11.19], [5.52, 6.51, 12.62], [1.84, 6.51, 12.62], [5.52, 1.3, 12.62], [1.84, 1.3, 12.62], [0.0, 7.81, 12.62], [3.68, 5.21, 12.62], [3.68, 2.01, 12.62], [0.0, 0.6, 12.62], [3.68, 8.41, 12.62], [0.0, 4.61, 12.62], [5.1, 0.0, 14.04], [5.94, 2.6, 14.04], [1.42, 2.6, 14.04], [2.26, 0.0, 14.04], [3.68, 3.91, 14.46], [0.0, 9.11, 14.46], [3.68, 9.11, 14.46], [0.0, 3.91, 14.46], [2.26, 7.81, 14.89], [1.42, 5.21, 14.89], [5.94, 5.21, 14.89], [5.1, 7.81, 14.89], [1.84, 1.3, 16.3], [5.52, 1.3, 16.3], [1.84, 6.51, 16.3], [5.52, 6.51, 16.3], [3.68, 2.6, 16.3], [0.0, 0.0, 16.3], [0.0, 7.22, 16.3], [3.68, 5.8, 16.3], [0.0, 3.2, 16.3], [3.68, 9.82, 16.3], [1.42, 5.21, 17.72], [2.26, 7.81, 17.72], [5.1, 7.81, 17.72], [5.94, 5.21, 17.72], [0.0, 9.11, 18.15], [3.68, 3.91, 18.15], [0.0, 3.91, 18.15], [3.68, 9.11, 18.15], [5.94, 2.6, 18.57], [5.1, 0.0, 18.57], [2.26, 0.0, 18.57], [1.42, 2.6, 18.57], [5.49, 6.62, 19.91], [1.86, 6.62, 19.89], [5.46, 1.28, 19.94], [1.79, 1.24, 19.94], [-0.01, 7.86, 20.01], [3.67, 5.29, 19.9], [3.67, 2.04, 19.93], [7.35, 0.6, 19.97], [3.68, 8.5, 19.98], [0.0, 4.65, 19.98], [5.11, 0.08, 21.44], [5.93, 2.64, 21.35], [1.45, 2.64, 21.4], [2.29, 0.09, 21.4], [3.69, 3.81, 21.5], [-0.01, 9.19, 21.89], [3.69, 9.29, 22.09], [7.35, 3.79, 21.8], [2.17, 7.98, 22.33], [1.51, 5.23, 22.21], [5.82, 5.26, 22.16], [5.09, 7.94, 22.36], [1.93, 1.39, 23.55], [5.61, 1.32, 23.67], [1.71, 6.53, 23.48], [5.56, 6.46, 23.52], [3.81, 2.7, 23.41], [0.1, 0.28, 23.46], [-0.06, 7.31, 23.69], [3.61, 6.24, 23.83], [7.27, 3.46, 23.65], [3.64, 10.03, 23.75], [1.37, 5.67, 25.28], [5.75, 5.46, 25.2], [3.69, 4.17, 24.84], [7.32, 4.0, 25.66], [6.34, 1.96, 26.09], [1.77, 2.97, 25.75], [3.73, 6.86, 38.14], [7.26, 4.26, 38.14], [6.31, 6.86, 38.24], [4.68, 4.26, 38.24], [0.88, 6.86, 36.64], [2.75, 4.26, 36.64], [5.49, 2.96, 36.1], [5.49, 5.56, 36.1], [0.38, 4.26, 35.71], [3.24, 6.86, 35.71], [6.94, 6.87, 34.33], [4.05, 4.26, 34.33], [1.81, 2.96, 33.93], [1.81, 5.56, 33.94], [6.42, 4.26, 33.43], [4.57, 6.86, 33.43], [7.31, 6.85, 31.79], [3.64, 4.29, 31.83], [2.61, 6.92, 31.8], [1.02, 4.24, 31.82], [4.56, 6.97, 30.17], [6.35, 4.27, 30.35], [1.88, 2.94, 29.68], [1.81, 5.58, 29.7], [4.06, 4.4, 29.33], [6.92, 6.78, 29.24], [3.28, 6.76, 27.8], [0.23, 4.28, 28.16], [5.46, 2.99, 27.63], [5.52, 5.53, 27.23], [2.52, 4.09, 27.28], [0.89, 6.58, 26.98], [3.73, 1.65, 38.14], [7.26, 9.47, 38.14], [6.31, 1.66, 38.24], [4.68, 9.47, 38.24], [0.88, 1.65, 36.64], [2.75, 9.46, 36.64], [5.49, 8.16, 36.1], [5.49, 0.35, 36.1], [0.38, 9.46, 35.71], [3.24, 1.65, 35.71], [6.94, 1.66, 34.33], [4.05, 9.47, 34.33], [1.81, 8.16, 33.93], [1.81, 0.35, 33.94], [6.42, 9.47, 33.43], [4.57, 1.65, 33.43], [7.34, 1.62, 31.83], [3.67, 9.5, 31.79], [2.6, 1.65, 31.81], [1.02, 9.43, 31.78], [4.58, 1.72, 30.26], [6.46, 9.45, 30.1], [1.86, 8.18, 29.56], [1.75, 0.33, 29.63], [4.08, 9.65, 29.26], [6.93, 1.75, 29.36], [3.33, 1.49, 27.91], [0.42, 9.4, 27.65], [5.46, 8.21, 27.65], [5.67, 0.49, 27.38], [2.89, 9.43, 27.0], [0.84, 1.75, 27.11]], "largest_force_eV_per_A": 0.078}, "notes_on_the_results": {"warnings": ["Ca₂Nb₂O₇'s bare levels, and so the dipole, are those of its partly filled plane, and may be far from a real surface's. So may the line-up, where the crystals hardly bond."]}, "run_times": ["structure search with the learned potential PET-MAD and D3 (174 atoms): 664 s on 16 vCPUs (AMD EPYC).", "r²SCAN+rVV10 potentials and edges of a bulk crystal in our DFT code (22 atoms): 12 s on 16 vCPUs (AMD EPYC).", "HSE06 band edges of a bulk crystal in our DFT code (22 atoms): 11 s on 60 vCPUs (AMD EPYC).", "r²SCAN+rVV10 relaxation of a slab in our DFT code, 7 runs (64 to 174 atoms): 75 to 872 s each on 16 vCPUs (Intel Xeon).", "r²SCAN+rVV10 single point of a slab in our DFT code, 7 runs (64 to 174 atoms): 40 to 657 s each on 16 vCPUs (AMD EPYC, Intel Xeon)."]}